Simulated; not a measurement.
{"material": "Ccce AuSn₄(110) on F-43m ZnSe(110)", "family": "metals on semiconductors and insulators", "design": {"substrate": "ZnSe", "film": "AuSn4", "fit": 1}, "method": "One abrupt interface between two stoichiometric slabs in vacuum, at 0 K, with the film strained to the substrate. Indices are on the axes of each space group's standard setting. Each crystal was relaxed beforehand in r²SCAN+rVV10 in VASP. The learned potential PET-MAD ranked its faces and endings, and with D3 chose the arrangement, and but for magnetic metals and some other magnets set the film's thinning and inner displacements and each slab's far face, which DFT holds as they are. r²SCAN+rVV10 in our DFT code (PAW, 480 eV, dipole correction) relaxed up to 6 Å on each side of the interface, and the same atoms of each slab alone, for up to three pairs of endings. The values are those of the pair with the highest work of separation less the cost of its two cuts, which is the potential's less what the bare slabs gain in DFT. Band edges are those of the unstrained bulk crystals in HSE06, plus any spin–orbit shift from r²SCAN in VASP, lined up by the atoms' potentials in each slab's middle, and followed to the interface along any field there.", "check_against_measurements": {"summary": "The barriers were compared with published measurements on 249 pairs, whatever face was measured and with a pair's two barriers related by its measured gap, and were 0.45 eV off for electrons and 0.53 for holes (root mean square), with the largest misses on wide gaps. Their differences between two substrates under one metal beat predicting none, though for electrons only narrowly without the gaps of over 5 eV, but those between two metals on one substrate didn't: they were 0.44 eV off against 0.38, though 70% of those measured at 0.2 eV or more had the right sign. The works were compared with those of 62 pairs, mostly from liquid drops on ceramics or glass and then raised by 28% (the median by which the solid metals' calculated surface energies exceed their liquids' measured surface tensions), and were 0.76 J/m² too high on average, most of all on nitrides, SiC and diamond, and their differences were worse than predicting none (1.04 against 0.54 J/m²). The dipole is unchecked. Where two metals' barriers were calculated to differ by 0.65 eV or more, the measured difference was typically a third of that, so a ranking of metals is the calculation's, and may not hold in real contacts. The 25 electron barriers that were calculated at 0.6 eV or less, with 1.5 eV or more for holes, were 0.5 eV too low on average. About a fifth of the library was added after this comparison: most of its magnets, ordered alloys and semimetals, every crystal of over 24 atoms, and those with Pr, Nd or a noble gas. Eleven electron barriers with those metals, seven of them Cr's, were then 0.77 eV off, or 0.43 without Cr on BN, which was 2.2 eV too low. Three more were stopped unfinished.", "properties": {"electron barrier": {"bar": "missed, with an error in a change of substrate of 0.63 eV, against a bar of 0.40 and 1.31 for predicting no change", "least_change_taken_as_resolved": "0.65 eV"}, "hole barrier": {"bar": "missed, with an error in a change of substrate of 0.80 eV, against a bar of 0.40 and 1.71 for predicting no change", "least_change_taken_as_resolved": "0.8 eV"}}, "failed": {"a barrier's change between two metals on one substrate": "an error of 0.44 eV, against a bar of 0.40 and 0.38 for predicting no change", "work of separation": "an error in a change of 1.04 J/m², against a bar of 0.45 and 0.54 for predicting no change"}}, "known_limit": "Against measurements of liquid metals on crystals with a gap, this method's works of separation did worse than predicting no change. They are those of ideal, clean faces, and can be many times the measured ones, above all on diamond, SiC and nitrides. Our DFT code often warns that a k-mesh, which is shifted off Γ, lacks the crystal's symmetry. For 107 bulk crystals with that warning, the HSE06 gaps were within 0.1 eV of VASP's. Its effect on the slabs is untested.", "warnings": ["Nothing tests how far the two crystals would react in time, or whether this interface could be grown. Other faces, endings or oxygen contents can give very different values."], "caution": "Some of these results are doubtful; see the notes after them.", "substrate": {"formula": "ZnSe", "space_group": "F-43m", "lattice_lengths_A": [5.645, 5.645, 5.645], "face": "(110)", "cells_in_the_ending": 1, "outer_planes_before_relaxing": "ZnSe, ZnSe at 2.0 Å", "on_the_relaxed_bare_face": "each element's outermost atom lies at a depth of 0.0 Å for Se and 0.6 Å for Zn", "hse06_gap_eV": 2.34, "r2scan_rvv10_gap_without_spin_orbit_coupling_eV": 1.87, "spin_orbit_coupling_included": true, "bare_ionisation_energy_eV": 6.18, "bare_electron_affinity_eV": 3.83}, "film": {"formula": "AuSn4", "space_group": "Ccce", "lattice_lengths_A": [6.533, 11.803, 6.516], "face": "(110)", "cells_in_the_ending": 1, "outer_planes_before_relaxing": "AuSn, Sn at 0.4 Å, Sn at 1.4 Å, Sn at 1.9 Å", "on_the_relaxed_bare_face": "each element's outermost atom lies at a depth of 0.0 Å for Sn and 0.5 Å for Au", "note": "The lattice lengths are the unstrained crystal's, and the bare levels the strained film's.", "bare_work_function_eV": 4.36}, "fit": "3 cells of AuSn₄(110) on 6 of ZnSe(110), with [1-10] along [1-1-2], in 135.2 Å² and 195 atoms; the film is strained by +2.5% and +0.0% in the plane and −1.3% along its normal", "values": {"electron_barrier_eV": 0.94, "hole_barrier_eV": 1.4, "work_of_separation_J_per_m2": 0.44, "shortest_distance_across_A": 2.6, "interface_dipole_eV": -0.42}, "standard_errors": {"work_of_separation_J_per_m2": 0.03, "electron_barrier_eV": 0.02, "hole_barrier_eV": 0.02, "interface_dipole_eV": 0.04, "shortest_distance_across_A": 0.01}, "definitions": {"electron_barrier_eV": "The substrate's conduction edge less the Fermi level.", "hole_barrier_eV": "The Fermi level less the substrate's valence edge.", "work_of_separation_J_per_m2": "The energy to part the interface into two relaxed slabs, with the film still strained.", "shortest_distance_across_A": "The shortest distance between an atom of the substrate and one of the film.", "interface_dipole_eV": "How far joining raises the film's levels against the substrate's, from where a common vacuum level puts them.", "standard_errors": "Rough allowances for tied endings, a field in a slab, charge in r²SCAN's bands or a semimetal's gap on the k-mesh. They aren't statistical, and leave out the method's own error."}, "search": ["the learned potential PET-MAD, with D3's dispersion, relaxed 96 placings of 3 pairs of endings, and has a work of separation of 0.47 J/m² for this one", "ZnSe ends, before relaxing and in one cell of its face, in ZnSe, ZnSe at 2.0 Å", "AuSn₄ ends, before relaxing and in one cell of its face, in AuSn, Sn at 0.4 Å, Sn at 1.4 Å, Sn at 1.9 Å"], "other_endings": ["in the same DFT with AuSn₄ ending in Sn, AuSn at 1.1 Å, Sn at 1.4 Å, Sn at 2.3 Å, which ranks 0.03 J/m² behind: electron barrier 0.97 eV, hole barrier 1.37 eV, dipole −0.51 eV and work of separation 0.39 J/m², with a bare work function of 4.30 eV for AuSn₄ and Au–Zn nearest across (its joined cell's furthest atom, of Sn, moved 1.52 Å; less sure, for a rearranged joined cell and a slab that may have changed form)", "in the same DFT with AuSn₄ ending in Sn, AuSn at 1.6 Å, Sn at 1.9 Å, Sn at 2.9 Å, which ranks 0.05 J/m² behind: electron barrier 1.01 eV, hole barrier 1.33 eV, dipole −0.57 eV and work of separation 0.41 J/m², with a bare work function of 4.27 eV for AuSn₄ and Sn–Zn nearest across (its joined cell's furthest atom, of Sn, moved 2.87 Å; less sure, for a rearranged joined cell and a rearranged bare slab)", "another pair of endings ties with the first, in this ranking or in the potential's alone, so its values could have come first"], "bonding": "shortest distance across 2.60 Å (Au–Zn, the film's atom first); contacts within 1.17 times their covalent radii and 0.7 Å of both atoms' shortest: Au–Zn 1.5 per nm² at 2.60–2.61 Å, Sn–Zn 2.2 per nm² at 2.66–2.94 Å, Au–Se 0.7 per nm² at 2.71 Å, Sn–Se 2.2 per nm² at 2.80–2.84 Å", "structure": {"cell_A": [[3.991, 5.645, 0.0], [-15.966, 11.289, 0.0], [0.0, 0.0, 48.0]], "symbols": "Zn Se Zn Se Zn Se Zn Se Zn Se Zn Se Zn Se Zn Se Zn Se Zn Se Zn Se Zn Se Zn Se Zn Se Zn Se Zn Se Zn Se Zn Se Zn Se Zn Se Zn Se Zn Se Zn Se Zn Se Zn Se Zn Se Zn Se Zn Se Zn Se Zn Se Zn Se Zn Se Zn Se Zn Se Zn Se Zn Se Zn Se Zn Se Zn Se Zn Se Zn Se Zn Se Zn Se Zn Se Zn Se Zn Se Zn Se Zn Se Zn Se Zn Se Zn Se Zn Se Zn Se Zn Se Zn Se Zn Se Zn Se Zn Se Zn Se Zn Se Sn Sn Sn Au Sn Sn Sn Sn Au Sn Sn Sn Sn Au Sn Sn Sn Sn Au Sn Sn Sn Sn Au Sn Sn Sn Sn Au Sn Sn Sn Sn Au Sn Sn Sn Sn Au Sn Sn Sn Sn Au Sn Sn Sn Sn Au Sn Sn Sn Sn Au Sn Sn Sn Sn Au Sn Sn Sn Sn Au Sn Sn Sn Sn Au Sn Sn Sn Sn Au Sn", "substrate_atoms": 120, "positions_from_the_learned_potential_A": [[-9.98, 14.53, 8.02], [-11.98, 10.0, 7.39], [-11.97, 11.28, 9.46], [-9.98, 12.7, 9.56], [-9.98, 14.12, 11.56], [-11.97, 15.54, 11.51], [-11.97, 11.29, 13.53], [-9.98, 12.7, 13.53], [-9.98, 14.11, 15.52], [-11.97, 15.52, 15.52], [-11.97, 11.29, 17.52], [-9.98, 12.7, 17.52], [-9.98, 14.11, 19.52], [-11.97, 15.52, 19.52], [-12.0, 11.27, 21.5], [-10.0, 12.67, 21.49], [-10.05, 14.03, 23.5], [-11.98, 15.51, 23.59], [-12.12, 11.28, 25.26], [-10.0, 12.54, 25.45], [-5.99, 8.88, 8.02], [-3.99, 10.0, 7.39], [-3.99, 11.28, 9.46], [-5.99, 7.05, 9.56], [-5.99, 8.48, 11.56], [-7.98, 9.9, 11.51], [-7.98, 5.64, 13.53], [-5.99, 7.06, 13.53], [-5.99, 8.47, 15.52], [-7.98, 9.88, 15.52], [-7.98, 5.64, 17.52], [-5.99, 7.06, 17.52], [-5.99, 8.47, 19.52], [-7.98, 9.88, 19.52], [-7.98, 5.67, 21.49], [-5.97, 7.06, 21.5], [-6.01, 8.55, 23.41], [-7.97, 9.96, 23.57], [-8.04, 5.77, 25.46], [-5.98, 7.12, 25.4], [-9.98, 8.88, 8.02], [-7.99, 10.0, 7.39], [-7.98, 11.28, 9.46], [-5.99, 12.7, 9.56], [-9.98, 8.48, 11.56], [-11.97, 9.9, 11.51], [-7.98, 11.29, 13.53], [-5.99, 12.7, 13.53], [-9.98, 8.47, 15.52], [-11.97, 9.88, 15.52], [-7.98, 11.29, 17.52], [-5.99, 12.7, 17.52], [-9.98, 8.47, 19.52], [-11.97, 9.88, 19.52], [-7.98, 11.3, 21.51], [-9.97, 7.07, 21.5], [-9.93, 8.49, 23.47], [-12.02, 9.76, 23.43], [-7.83, 11.33, 25.64], [-9.93, 7.27, 25.55], [-2.0, 8.88, 8.02], [-3.99, 4.36, 7.39], [-3.99, 5.63, 9.46], [-2.0, 7.05, 9.56], [-1.99, 8.48, 11.56], [-3.99, 9.9, 11.51], [-3.99, 5.64, 13.53], [-2.0, 7.06, 13.53], [-2.0, 8.47, 15.52], [-3.99, 9.88, 15.52], [-3.99, 5.64, 17.52], [-2.0, 7.06, 17.52], [-2.0, 8.47, 19.52], [-3.99, 9.88, 19.52], [-3.96, 5.66, 21.48], [-1.98, 7.08, 21.52], [-2.01, 8.57, 23.45], [-4.01, 9.94, 23.52], [-3.91, 5.99, 25.09], [-1.92, 7.19, 25.44], [1.99, 3.24, 8.02], [-11.98, 15.65, 7.39], [-11.97, 16.92, 9.46], [-13.97, 12.7, 9.56], [2.0, 2.83, 11.56], [0.0, 4.25, 11.51], [0.0, 0.0, 13.53], [-13.97, 12.7, 13.53], [2.0, 2.82, 15.52], [0.0, 4.23, 15.52], [0.0, 0.0, 17.52], [-13.97, 12.7, 17.52], [2.0, 2.82, 19.52], [0.0, 4.23, 19.52], [-11.96, 16.89, 21.55], [-13.98, 12.69, 21.51], [-13.95, 14.06, 23.51], [0.01, 4.18, 23.46], [-11.83, 16.8, 25.7], [-13.98, 12.79, 25.55], [-2.0, 3.24, 8.02], [-0.0, 4.36, 7.39], [0.0, 5.63, 9.46], [2.0, 7.05, 9.56], [-1.99, 2.83, 11.56], [-3.99, 4.25, 11.51], [0.0, 5.64, 13.53], [-2.0, 1.41, 13.53], [-2.0, 2.82, 15.52], [-3.99, 4.23, 15.52], [0.0, 5.64, 17.52], [2.0, 7.06, 17.52], [-2.0, 2.82, 19.52], [-3.99, 4.23, 19.52], [0.0, 5.64, 21.5], [2.0, 7.03, 21.51], [-1.95, 2.74, 23.53], [-3.94, 4.22, 23.5], [-0.0, 5.63, 25.36], [2.05, 6.93, 25.5], [-4.03, 7.42, 40.61], [-2.11, 9.93, 40.0], [-8.45, 6.0, 39.09], [-1.86, 7.25, 38.79], [-6.41, 8.31, 38.9], [-4.26, 5.9, 37.94], [-3.12, 9.36, 37.19], [-5.91, 10.73, 36.31], [-5.37, 7.9, 36.19], [-8.21, 7.63, 36.11], [-5.88, 5.34, 35.03], [-3.06, 7.38, 34.47], [-6.04, 8.84, 33.52], [-3.6, 4.76, 33.34], [-4.26, 11.34, 33.17], [-1.86, 8.98, 32.14], [-4.89, 6.74, 31.64], [-8.05, 8.03, 30.62], [-7.15, 5.3, 30.61], [-6.0, 10.48, 30.65], [-3.89, 7.48, 28.94], [-5.02, 4.71, 28.83], [-4.15, 10.39, 28.03], [-1.29, 7.67, 28.03], [-6.62, 8.32, 27.84], [-9.35, 11.19, 40.61], [-7.43, 13.69, 40.0], [-13.77, 9.77, 39.09], [-7.18, 11.02, 38.79], [-11.73, 12.07, 38.9], [-9.58, 9.67, 37.94], [-8.44, 13.13, 37.19], [-11.23, 14.5, 36.31], [-10.69, 11.66, 36.19], [-13.53, 11.39, 36.11], [-11.2, 9.1, 35.03], [-8.38, 11.14, 34.47], [-11.36, 12.6, 33.52], [-8.93, 8.52, 33.34], [-9.58, 15.1, 33.17], [-7.22, 12.81, 32.16], [-10.15, 10.5, 31.6], [-13.19, 11.96, 30.61], [-12.44, 9.16, 30.56], [-11.31, 14.4, 30.64], [-9.12, 12.19, 29.35], [-10.45, 8.14, 28.53], [-12.76, 10.11, 27.86], [-7.03, 10.99, 28.08], [-11.48, 12.97, 27.74], [1.29, 3.66, 40.61], [3.22, 6.16, 40.0], [-3.13, 2.24, 39.09], [-12.5, 14.78, 38.79], [-1.08, 4.55, 38.9], [1.06, 2.14, 37.94], [2.2, 5.6, 37.19], [-0.58, 6.97, 36.31], [-0.04, 4.14, 36.19], [-2.89, 3.87, 36.11], [-0.56, 1.57, 35.03], [2.27, 3.61, 34.47], [-0.72, 5.07, 33.52], [-14.25, 12.29, 33.34], [1.06, 7.58, 33.17], [3.42, 5.31, 32.28], [0.48, 2.95, 31.6], [-2.59, 4.31, 30.71], [-1.85, 1.51, 30.54], [-0.67, 6.64, 30.47], [1.91, 4.54, 29.34], [0.42, 1.44, 28.68], [-2.53, 2.54, 27.92], [-11.58, 15.68, 28.05], [-0.58, 4.77, 27.8]], "relaxed_positions_A": [[-9.98, 14.53, 8.02], [-11.98, 10.0, 7.39], [-11.97, 11.28, 9.46], [-9.98, 12.7, 9.56], [-9.98, 14.12, 11.56], [-11.97, 15.54, 11.51], [-11.97, 11.29, 13.53], [-9.98, 12.7, 13.53], [-9.98, 14.11, 15.52], [-11.97, 15.52, 15.52], [-11.97, 11.29, 17.52], [-9.98, 12.7, 17.52], [-9.98, 14.11, 19.52], [-11.97, 15.52, 19.52], [-12.0, 11.27, 21.5], [-10.0, 12.67, 21.49], [-10.05, 14.03, 23.52], [-11.96, 15.52, 23.6], [-12.1, 11.32, 25.21], [-9.98, 12.51, 25.44], [-5.99, 8.88, 8.02], [-3.99, 10.0, 7.39], [-3.99, 11.28, 9.46], [-5.99, 7.05, 9.56], [-5.99, 8.48, 11.56], [-7.98, 9.9, 11.51], [-7.98, 5.64, 13.53], [-5.99, 7.06, 13.53], [-5.99, 8.47, 15.52], [-7.98, 9.88, 15.52], [-7.98, 5.64, 17.52], [-5.99, 7.06, 17.52], [-5.99, 8.47, 19.52], [-7.98, 9.88, 19.52], [-7.98, 5.66, 21.5], [-5.96, 7.05, 21.49], [-6.0, 8.53, 23.43], [-7.96, 9.92, 23.54], [-8.01, 5.74, 25.48], [-5.97, 7.12, 25.42], [-9.98, 8.88, 8.02], [-7.99, 10.0, 7.39], [-7.98, 11.28, 9.46], [-5.99, 12.7, 9.56], [-9.98, 8.48, 11.56], [-11.97, 9.9, 11.51], [-7.98, 11.29, 13.53], [-5.99, 12.7, 13.53], [-9.98, 8.47, 15.52], [-11.97, 9.88, 15.52], [-7.98, 11.29, 17.52], [-5.99, 12.7, 17.52], [-9.98, 8.47, 19.52], [-11.97, 9.88, 19.52], [-7.98, 11.3, 21.52], [-9.97, 7.06, 21.49], [-9.94, 8.46, 23.49], [-12.02, 9.75, 23.42], [-7.82, 11.3, 25.58], [-9.91, 7.24, 25.56], [-2.0, 8.88, 8.02], [-3.99, 4.36, 7.39], [-3.99, 5.63, 9.46], [-2.0, 7.05, 9.56], [-1.99, 8.48, 11.56], [-3.99, 9.9, 11.51], [-3.99, 5.64, 13.53], [-2.0, 7.06, 13.53], [-2.0, 8.47, 15.52], [-3.99, 9.88, 15.52], [-3.99, 5.64, 17.52], [-2.0, 7.06, 17.52], [-2.0, 8.47, 19.52], [-3.99, 9.88, 19.52], [-3.96, 5.65, 21.49], [-1.98, 7.08, 21.52], [-2.01, 8.55, 23.47], [-4.0, 9.93, 23.51], [-3.91, 5.97, 25.09], [-1.93, 7.18, 25.46], [1.99, 3.24, 8.02], [-11.98, 15.65, 7.39], [-11.97, 16.92, 9.46], [-13.97, 12.7, 9.56], [2.0, 2.83, 11.56], [0.0, 4.25, 11.51], [0.0, 0.0, 13.53], [-13.97, 12.7, 13.53], [2.0, 2.82, 15.52], [0.0, 4.23, 15.52], [0.0, 0.0, 17.52], [-13.97, 12.7, 17.52], [2.0, 2.82, 19.52], [0.0, 4.23, 19.52], [-11.95, 16.89, 21.56], [-13.97, 12.69, 21.5], [-13.93, 14.07, 23.51], [0.02, 4.18, 23.44], [-11.8, 16.85, 25.72], [-13.95, 12.82, 25.55], [-2.0, 3.24, 8.02], [-0.0, 4.36, 7.39], [0.0, 5.63, 9.46], [2.0, 7.05, 9.56], [-1.99, 2.83, 11.56], [-3.99, 4.25, 11.51], [0.0, 5.64, 13.53], [-2.0, 1.41, 13.53], [-2.0, 2.82, 15.52], [-3.99, 4.23, 15.52], [0.0, 5.64, 17.52], [2.0, 7.06, 17.52], [-2.0, 2.82, 19.52], [-3.99, 4.23, 19.52], [0.01, 5.64, 21.5], [2.01, 7.03, 21.51], [-1.93, 2.74, 23.54], [-3.93, 4.2, 23.5], [-0.0, 5.61, 25.37], [2.06, 6.93, 25.5], [-4.01, 7.45, 40.71], [-2.09, 9.95, 40.1], [-8.43, 6.03, 39.18], [-1.84, 7.28, 38.89], [-6.39, 8.34, 39.0], [-4.24, 5.93, 38.04], [-3.1, 9.39, 37.29], [-5.89, 10.76, 36.4], [-5.35, 7.92, 36.29], [-8.19, 7.66, 36.21], [-5.86, 5.36, 35.13], [-3.04, 7.4, 34.57], [-6.02, 8.86, 33.62], [-3.59, 4.79, 33.44], [-4.24, 11.37, 33.26], [-1.85, 9.02, 32.19], [-4.87, 6.78, 31.7], [-8.09, 8.01, 30.62], [-7.15, 5.32, 30.66], [-6.01, 10.5, 30.65], [-3.98, 7.48, 28.91], [-5.09, 4.68, 28.83], [-4.16, 10.36, 28.01], [-1.33, 7.59, 28.08], [-6.79, 8.44, 27.79], [-9.33, 11.21, 40.71], [-7.41, 13.71, 40.1], [-13.75, 9.79, 39.18], [-7.16, 11.04, 38.89], [-11.71, 12.1, 39.0], [-9.56, 9.69, 38.04], [-8.42, 13.15, 37.29], [-11.21, 14.52, 36.4], [-10.67, 11.69, 36.29], [-13.51, 11.42, 36.21], [-11.18, 9.13, 35.13], [-8.36, 11.16, 34.57], [-11.34, 12.62, 33.62], [-8.91, 8.55, 33.44], [-9.57, 15.13, 33.26], [-7.21, 12.85, 32.21], [-10.09, 10.53, 31.7], [-13.26, 11.92, 30.56], [-12.41, 9.2, 30.62], [-11.32, 14.4, 30.72], [-9.09, 12.22, 29.43], [-10.48, 8.23, 28.64], [-12.77, 10.15, 27.83], [-6.98, 11.12, 28.05], [-11.43, 12.98, 27.79], [1.31, 3.69, 40.71], [3.23, 6.19, 40.1], [-3.11, 2.27, 39.18], [-12.49, 14.81, 38.89], [-1.07, 4.57, 39.0], [1.08, 2.17, 38.04], [2.22, 5.63, 37.29], [-0.57, 7.0, 36.4], [-0.02, 4.16, 36.29], [-2.87, 3.89, 36.21], [-0.54, 1.6, 35.13], [2.28, 3.64, 34.57], [-0.7, 5.1, 33.62], [-14.23, 12.31, 33.44], [1.08, 7.6, 33.26], [3.43, 5.36, 32.33], [0.53, 3.0, 31.71], [-2.73, 4.3, 30.74], [-1.87, 1.57, 30.62], [-0.69, 6.58, 30.52], [1.94, 4.53, 29.41], [0.32, 1.44, 28.77], [-2.58, 2.59, 27.9], [-11.58, 15.69, 28.04], [-0.55, 4.75, 27.83]], "largest_force_eV_per_A": 0.032}, "notes_on_the_results": {"warnings": ["The joined cell has rearranged, moving an atom of Sn in AuSn₄ by 1.5 Å, and another search could end elsewhere."]}, "run_times": ["structure search with the learned potential PET-MAD and D3 (195 atoms): 453 s on 16 vCPUs (AMD EPYC).", "r²SCAN+rVV10 potentials and edges of a bulk crystal in our DFT code (2 atoms): 5 s on 16 vCPUs (Intel Xeon).", "HSE06 band edges of a bulk crystal in our DFT code (2 atoms): 6 s on 16 vCPUs (AMD EPYC).", "r²SCAN+rVV10 relaxation of a slab in our DFT code, 7 runs (75 to 195 atoms): 59 to 1,696 s each on 16 vCPUs (AMD EPYC, Intel Xeon).", "r²SCAN+rVV10 single point of a slab in our DFT code, 3 runs (195 atoms): 297 to 425 s each on 60 vCPUs (AMD EPYC, Intel Xeon).", "r²SCAN+rVV10 single point of a slab in our DFT code, 4 runs (75 to 120 atoms): 130 to 332 s each on 16 vCPUs (AMD EPYC, Intel Xeon)."]}